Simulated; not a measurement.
{"material": "Pna2₁ ZnSiN₂(010) on Fd-3m C(100)", "family": "junctions of semiconductors and insulators", "design": {"substrate": "C", "film": "ZnSiN2", "fit": 1}, "method": "One abrupt interface between two stoichiometric slabs in vacuum, at 0 K, with the film strained to the substrate. Indices are on the axes of each space group's standard setting. Each crystal was relaxed beforehand in r²SCAN+rVV10 in VASP. The learned potential PET-MAD ranked its faces and endings, and with D3 chose the arrangement, and but for magnetic metals and some other magnets set the film's thinning and inner displacements and each slab's far face, which DFT holds as they are. r²SCAN+rVV10 in our DFT code (PAW, 480 eV, dipole correction) relaxed up to 6 Å on each side of the interface, and the same atoms of each slab alone, for up to three pairs of endings. The values are those of the pair with the highest work of separation less the cost of its two cuts, which is the potential's less what the bare slabs gain in DFT. Band edges are those of the unstrained bulk crystals in HSE06, plus any spin–orbit shift from r²SCAN in VASP, lined up by the atoms' potentials in each slab's middle, and followed to the interface along any field there.", "check_against_measurements": {"summary": "The valence offsets were compared with published measurements on 103 pairs, whatever face was measured, and the conduction offsets on 40, many of them derived from measured gaps. They were 0.91 and 0.93 eV off (root mean square). Half of the valence offsets were within 0.38 eV, but 19 missed by over 1 eV, and the worst by 3.9 eV. Sorted afterwards, those with a face that is said to be made neutral by a partly filled plane, or with a warning of a field, did no better than predicting no change, and those with a gap of over 6 eV were about 1.2 eV off. The work and the dipole are unchecked. About a fifth of the library was added after this comparison: most of its magnets, ordered alloys and semimetals, every crystal of over 24 atoms, and those with Pr, Nd or a noble gas.", "properties": {"valence offset": {"bar": "missed, with a mean error in a change of 0.92 eV, against a bar of 0.35 and 1.76 for predicting no change", "least_change_taken_as_resolved": "0.95 eV"}, "conduction offset": {"bar": "missed, with a mean error in a change of 0.70 eV, against a bar of 0.35 and 1.42 for predicting no change", "least_change_taken_as_resolved": "0.95 eV"}}}, "known_limit": "Our DFT code often warns that a k-mesh, which is shifted off Γ, lacks the crystal's symmetry. For 107 bulk crystals with that warning, the HSE06 gaps were within 0.1 eV of VASP's. Its effect on the slabs is untested.", "warnings": ["Nothing tests how far the two crystals would react in time, or whether this interface could be grown. Other faces, endings or oxygen contents can give very different values."], "caution": "Some of these results are doubtful; see the notes after them.", "substrate": {"formula": "C", "space_group": "Fd-3m", "lattice_lengths_A": [3.559, 3.559, 3.559], "face": "(100)", "cells_in_the_ending": 1, "outer_planes_before_relaxing": "C, C at 0.9 Å, C at 1.8 Å, C at 2.7 Å", "hse06_gap_eV": 5.3, "r2scan_rvv10_gap_without_spin_orbit_coupling_eV": 4.34, "spin_orbit_coupling_included": false, "bare_ionisation_energy_eV": 6.67, "bare_electron_affinity_eV": 1.37}, "film": {"formula": "ZnSiN2", "space_group": "Pna2_1", "lattice_lengths_A": [5.229, 6.244, 5.019], "face": "(010)", "cells_in_the_ending": 1, "outer_planes_before_relaxing": "ZnSiN, N at 0.3 Å, ZnSiN at 1.7 Å, N at 1.9 Å", "on_the_relaxed_bare_face": "each element's outermost atom lies at a depth of 0.0 Å for N, 0.3 Å for Zn and 0.5 Å for Si", "note": "The lattice lengths are the unstrained crystal's, and the bare levels the strained film's.", "hse06_gap_eV": 4.88, "r2scan_rvv10_gap_without_spin_orbit_coupling_eV": 3.86, "spin_orbit_coupling_included": true, "bare_ionisation_energy_eV": 7.25, "bare_electron_affinity_eV": 2.37}, "fit": "1 cell of ZnSiN₂(010) on 4 of C(100), with [100] along [011], in 25.3 Å² and 120 atoms; the film is strained by +0.3% and −3.8% in the plane and +1.6% along its normal", "values": {"valence_offset_eV": -2.25, "conduction_offset_eV": -2.68, "work_of_separation_J_per_m2": 4.62, "shortest_distance_across_A": 1.51, "interface_dipole_eV": -1.68, "alignment": "staggered (type II), with the lower conduction edge in ZnSiN₂ and the higher valence edge in C"}, "standard_errors": {"work_of_separation_J_per_m2": 0.02, "valence_offset_eV": 0.02, "conduction_offset_eV": 0.02, "interface_dipole_eV": 0.01}, "definitions": {"valence_offset_eV": "The film's valence edge less the substrate's.", "conduction_offset_eV": "The film's conduction edge less the substrate's.", "work_of_separation_J_per_m2": "The energy to part the interface into two relaxed slabs, with the film still strained.", "shortest_distance_across_A": "The shortest distance between an atom of the substrate and one of the film.", "interface_dipole_eV": "How far joining raises the film's levels against the substrate's, from where a common vacuum level puts them.", "standard_errors": "Rough allowances for tied endings, a field in a slab, charge in r²SCAN's bands or a semimetal's gap on the k-mesh. They aren't statistical, and leave out the method's own error."}, "search": ["the learned potential PET-MAD, with D3's dispersion, relaxed 32 placings of 2 pairs of endings, and has a work of separation of 4.20 J/m² for this one", "C ends, before relaxing and in one cell of its face, in C, C at 0.9 Å, C at 1.8 Å, C at 2.7 Å", "ZnSiN₂ ends, before relaxing and in one cell of its face, in ZnSiN, N at 0.3 Å, ZnSiN at 1.7 Å, N at 1.9 Å", "the far face of C, away from the interface, is capped with hydrogen, which the count of atoms includes"], "other_endings": ["in the same DFT with ZnSiN₂ ending in another arrangement of the same planes, which ranks 0.12 J/m² behind: valence offset −2.21 eV, conduction offset −2.64 eV, dipole −1.70 eV and work of separation 4.58 J/m², with a bare ionisation energy of 7.18 eV for ZnSiN₂ and N–C nearest across (its joined cell's furthest atom, of C, moved 0.48 Å; less sure, for states deep in a bare slab's gap)", "another pair of endings ties with the first, in this ranking or in the potential's alone, so its values could have come first"], "bonding": "shortest distance across 1.51 Å (N–C, the film's atom first); contacts within 1.17 times their covalent radii and 0.7 Å of both atoms' shortest: N–C 7.9 per nm² at 1.51–1.61 Å, Si–C 3.9 per nm² at 1.82 Å, Zn–C 3.9 per nm² at 1.91 Å", "structure": {"cell_A": [[5.033, 0.0, 0.0], [0.0, 5.033, 0.0], [0.0, 0.0, 48.0]], "symbols": "C C C C C C C C C C C C C C C C H H C C C C C C C C C C C C C C C C H H C C C C C C C C C C C C C C C C H H C C C C C C C C C C C C C C C C H H N Si Zn N N Zn Si N N Si Zn N N Zn Si N N Si Zn N N Zn Si N N Si Zn N N Zn Si N N Si Zn N N Zn Si N N Si Zn N N Zn Si N", "substrate_atoms": 72, "positions_from_the_learned_potential_A": [[0.15, 1.26, 8.33], [5.03, 0.0, 9.17], [1.26, 0.0, 10.07], [1.26, 1.26, 10.95], [5.03, 1.26, 11.84], [0.0, 0.0, 12.72], [1.26, 0.0, 13.61], [1.26, 1.26, 14.5], [0.0, 1.26, 15.39], [0.0, 0.0, 16.28], [1.26, 0.0, 17.17], [1.27, 1.26, 18.06], [0.01, 1.26, 18.9], [0.01, 0.0, 19.76], [1.17, 5.03, 20.78], [0.8, 1.27, 21.56], [4.79, 1.26, 7.32], [1.15, 1.26, 8.08], [0.15, 3.78, 8.33], [5.03, 2.52, 9.17], [1.26, 2.52, 10.07], [1.26, 3.77, 10.95], [5.03, 3.77, 11.84], [0.0, 2.52, 12.72], [1.26, 2.52, 13.61], [1.26, 3.77, 14.5], [0.0, 3.77, 15.39], [0.0, 2.52, 16.28], [1.26, 2.52, 17.17], [1.26, 3.78, 18.06], [5.03, 3.78, 18.9], [5.02, 2.51, 19.74], [1.14, 2.51, 20.71], [0.78, 3.74, 21.59], [4.79, 3.78, 7.32], [1.15, 3.77, 8.08], [2.66, 1.26, 8.33], [2.51, 0.0, 9.17], [3.77, 0.0, 10.07], [3.78, 1.26, 10.95], [2.52, 1.26, 11.84], [2.52, 0.0, 12.72], [3.77, 0.0, 13.61], [3.77, 1.26, 14.5], [2.52, 1.26, 15.39], [2.52, 0.0, 16.28], [3.77, 0.0, 17.17], [3.77, 1.25, 18.06], [2.51, 1.26, 19.0], [2.52, 5.03, 19.93], [3.88, 5.03, 20.72], [4.14, 1.27, 21.57], [2.27, 1.26, 7.32], [3.67, 1.26, 8.08], [2.66, 3.78, 8.33], [2.51, 2.52, 9.17], [3.77, 2.52, 10.07], [3.78, 3.77, 10.95], [2.52, 3.77, 11.84], [2.52, 2.52, 12.72], [3.77, 2.52, 13.61], [3.77, 3.77, 14.5], [2.52, 3.77, 15.39], [2.52, 2.52, 16.28], [3.77, 2.52, 17.17], [3.76, 3.78, 18.06], [2.51, 3.78, 19.0], [2.51, 2.52, 19.92], [3.85, 2.53, 20.73], [4.21, 3.78, 21.54], [2.27, 3.78, 7.32], [3.67, 3.77, 8.08], [0.85, 1.21, 40.68], [4.44, 1.8, 40.16], [0.79, 4.37, 40.38], [4.09, 3.42, 40.25], [3.52, 0.92, 39.04], [1.72, 1.72, 38.92], [3.42, 4.21, 38.88], [1.78, 3.74, 38.7], [4.3, 3.75, 37.44], [0.92, 4.24, 37.27], [4.2, 1.72, 37.25], [1.02, 0.94, 37.12], [1.55, 3.45, 35.87], [3.4, 4.23, 35.68], [1.65, 1.72, 35.71], [3.29, 1.23, 35.53], [0.78, 1.23, 34.29], [4.17, 1.72, 34.11], [0.88, 4.23, 34.12], [4.07, 3.45, 33.94], [3.54, 0.93, 32.7], [1.68, 1.72, 32.52], [3.43, 4.23, 32.54], [1.78, 3.74, 32.36], [4.3, 3.75, 31.11], [0.91, 4.23, 30.94], [4.19, 1.72, 30.95], [1.02, 0.93, 30.77], [1.55, 3.45, 29.53], [3.4, 4.23, 29.35], [1.65, 1.71, 29.36], [3.29, 1.23, 29.19], [0.78, 1.23, 27.94], [4.17, 1.72, 27.78], [0.88, 4.23, 27.78], [4.06, 3.45, 27.61], [3.55, 0.94, 26.36], [1.7, 1.73, 26.22], [3.43, 4.24, 26.22], [1.8, 3.73, 25.95], [4.31, 3.74, 24.83], [0.89, 4.26, 24.57], [4.25, 1.73, 24.62], [1.08, 0.95, 24.46], [1.4, 3.48, 23.03], [3.34, 4.2, 23.18], [1.73, 1.69, 23.06], [3.39, 1.22, 22.87]], "relaxed_positions_A": [[0.15, 1.26, 8.33], [5.03, 0.0, 9.17], [1.26, 0.0, 10.07], [1.26, 1.26, 10.95], [5.03, 1.26, 11.84], [0.0, 0.0, 12.72], [1.26, 0.0, 13.61], [1.26, 1.26, 14.5], [0.0, 1.26, 15.39], [0.0, 0.0, 16.28], [1.26, 0.0, 17.17], [1.27, 1.26, 18.06], [0.01, 1.26, 18.9], [0.0, 0.01, 19.76], [1.17, 5.03, 20.79], [0.79, 1.26, 21.57], [4.79, 1.26, 7.32], [1.15, 1.26, 8.08], [0.15, 3.78, 8.33], [5.03, 2.52, 9.17], [1.26, 2.52, 10.07], [1.26, 3.77, 10.95], [5.03, 3.77, 11.84], [0.0, 2.52, 12.72], [1.26, 2.52, 13.61], [1.26, 3.77, 14.5], [0.0, 3.77, 15.39], [0.0, 2.52, 16.28], [1.26, 2.52, 17.17], [1.26, 3.78, 18.06], [5.03, 3.78, 18.9], [5.02, 2.52, 19.75], [1.15, 2.51, 20.72], [0.79, 3.74, 21.59], [4.79, 3.78, 7.32], [1.15, 3.77, 8.08], [2.66, 1.26, 8.33], [2.51, 0.0, 9.17], [3.77, 0.0, 10.07], [3.78, 1.26, 10.95], [2.52, 1.26, 11.84], [2.52, 0.0, 12.72], [3.77, 0.0, 13.61], [3.77, 1.26, 14.5], [2.52, 1.26, 15.39], [2.52, 0.0, 16.28], [3.77, 0.0, 17.17], [3.77, 1.26, 18.06], [2.52, 1.26, 19.01], [2.52, 5.03, 19.94], [3.87, 5.03, 20.72], [4.15, 1.27, 21.57], [2.27, 1.26, 7.32], [3.67, 1.26, 8.08], [2.66, 3.78, 8.33], [2.51, 2.52, 9.17], [3.77, 2.52, 10.07], [3.78, 3.77, 10.95], [2.52, 3.77, 11.84], [2.52, 2.52, 12.72], [3.77, 2.52, 13.61], [3.77, 3.77, 14.5], [2.52, 3.77, 15.39], [2.52, 2.52, 16.28], [3.77, 2.52, 17.17], [3.76, 3.78, 18.06], [2.51, 3.78, 19.0], [2.51, 2.52, 19.93], [3.85, 2.53, 20.74], [4.22, 3.77, 21.55], [2.27, 3.78, 7.32], [3.67, 3.77, 8.08], [0.85, 1.21, 40.72], [4.44, 1.8, 40.19], [0.79, 4.37, 40.42], [4.09, 3.43, 40.28], [3.52, 0.92, 39.07], [1.72, 1.73, 38.96], [3.42, 4.21, 38.91], [1.78, 3.74, 38.73], [4.3, 3.75, 37.47], [0.92, 4.24, 37.31], [4.21, 1.72, 37.28], [1.03, 0.94, 37.16], [1.55, 3.45, 35.9], [3.4, 4.24, 35.72], [1.65, 1.72, 35.74], [3.3, 1.23, 35.56], [0.78, 1.23, 34.32], [4.17, 1.72, 34.14], [0.88, 4.24, 34.16], [4.07, 3.45, 33.98], [3.54, 0.94, 32.74], [1.68, 1.72, 32.56], [3.43, 4.24, 32.57], [1.78, 3.75, 32.4], [4.3, 3.75, 31.15], [0.91, 4.24, 30.97], [4.19, 1.72, 30.98], [1.02, 0.94, 30.81], [1.55, 3.45, 29.57], [3.4, 4.24, 29.38], [1.65, 1.72, 29.4], [3.3, 1.23, 29.22], [0.79, 1.22, 27.98], [4.17, 1.72, 27.8], [0.88, 4.23, 27.8], [4.05, 3.45, 27.65], [3.55, 0.94, 26.4], [1.7, 1.72, 26.23], [3.43, 4.24, 26.24], [1.79, 3.73, 25.99], [4.31, 3.74, 24.87], [0.89, 4.26, 24.59], [4.24, 1.72, 24.63], [1.08, 0.95, 24.48], [1.41, 3.48, 23.06], [3.34, 4.19, 23.19], [1.74, 1.68, 23.06], [3.4, 1.22, 22.88]], "largest_force_eV_per_A": 0.167}, "notes_on_the_results": {"warnings": ["Alone, the slab of C has states deep in its gap, as a face that isn't fully reconstructed does. Its bare levels, the dipole and the work may therefore be far from a real surface's, and so may the line-up where the crystals hardly bond."]}, "run_times": ["structure search with the learned potential PET-MAD and D3 (120 atoms): 544 s on 16 vCPUs (AMD EPYC).", "r²SCAN+rVV10 potentials and edges of a bulk crystal in our DFT code, 2 runs (2 to 16 atoms): 5 to 7 s each on 16 vCPUs (AMD EPYC).", "HSE06 band edges of a bulk crystal in our DFT code, 2 runs (2 to 16 atoms): 4 to 12 s each on 16 vCPUs (AMD EPYC, Intel Xeon).", "r²SCAN+rVV10 relaxation of a slab in our DFT code, 6 runs (48 to 120 atoms): 26 to 1,054 s each on 16 vCPUs (AMD EPYC, Intel Xeon).", "r²SCAN+rVV10 single point of a slab in our DFT code, 5 runs (48 to 120 atoms): 13 to 48 s each on 16 vCPUs (AMD EPYC, Intel Xeon)."]}